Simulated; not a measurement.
{"material": "Ti", "structure_type": "hcp", "space_group": "P6_3/mmc (194)", "method": "Plane-wave PAW DFT in our DFT code, on a perfect, fully ordered crystal. r²SCAN, PBEsol and RPBE each relaxed it at 0 K within its space group, and searched its primitive cell for a lower electronic or magnetic state. Each keeps its own lattice. The main method is r²SCAN, whose lattice and moments any further method takes, with no such search. Spin–orbit coupling is left out unless it's named. The values are thermal means at 295 K over the interpolated bands' Fermi surface, of both spins. ρλ is the resistivity times the mean free path if every state has the same path, and at equal specularity and reflection a lower one usually means that walls and grain boundaries cost less. Its mean is that of the mean conductivity. The ballistic conductance is per area of the named plane. Sheets are counted in the double-zone scheme where the space group sticks bands together. VASP's values are at 0 K, by linear tetrahedra on its own bands. A separate HSE06 run did search for a lower state, and the doubts give its result. These values have no lab check of their own.", "conventional_cell_by_method": {"r²SCAN": {"a_A": 2.9357, "c_A": 4.6383}, "PBEsol": {"a_A": 2.901, "c_A": 4.5903}, "RPBE": {"a_A": 2.9668, "c_A": 4.6966}}, "primitive_cell_in_r²SCAN": {"vectors_A": [[2.9357, 0.0, 0.0], [-1.4679, 2.5424, 0.0], [0.0, 0.0, 4.6383]], "fractional_sites": [["Ti", 0.3333, 0.6667, 0.25], ["Ti", 0.6667, 0.3333, 0.75]]}, "doubts": ["Some of these results are doubtful; see the notes after them."], "by_method": {"r²SCAN": {"rho_lambda_1e-16_ohm_m2": {"along a": 12.9, "along c": 10.3, "mean": 11.9}, "ballistic_conductance_1e15_S_m2": {"(0001)": 0.684, "(10-10)": 0.593, "(11-20)": 0.609, "(10-11)": 0.619, "mean over all planes": 0.63}, "area_of_both_spins_per_A2": 25.7, "mean_speed_1e5_m_s": 3.74, "states_per_eV_and_atom": 0.793}, "PBEsol": {"rho_lambda_1e-16_ohm_m2": {"along a": 12.2, "along c": 9.66, "mean": 11.2}, "ballistic_conductance_1e15_S_m2": {"(0001)": 0.737, "(10-10)": 0.626, "(11-20)": 0.648, "(10-11)": 0.658, "mean over all planes": 0.67}, "area_of_both_spins_per_A2": 27.3, "mean_speed_1e5_m_s": 3.58, "states_per_eV_and_atom": 0.909}, "RPBE": {"rho_lambda_1e-16_ohm_m2": {"along a": 12.8, "along c": 10.4, "mean": 11.9}, "ballistic_conductance_1e15_S_m2": {"(0001)": 0.686, "(10-10)": 0.597, "(11-20)": 0.615, "(10-11)": 0.622, "mean over all planes": 0.632}, "area_of_both_spins_per_A2": 25.8, "mean_speed_1e5_m_s": 3.36, "states_per_eV_and_atom": 0.944}, "r²SCAN with spin–orbit coupling": {"rho_lambda_1e-16_ohm_m2": {"along a": 12.9, "along c": 10.4, "mean": 11.9}, "ballistic_conductance_1e15_S_m2": {"(0001)": 0.681, "(10-10)": 0.593, "(11-20)": 0.609, "(10-11)": 0.618, "mean over all planes": 0.629}, "area_of_both_spins_per_A2": 25.6, "mean_speed_1e5_m_s": 3.73, "states_per_eV_and_atom": 0.793}, "LAK": {"rho_lambda_1e-16_ohm_m2": {"along a": 13.2, "along c": 10.8, "mean": 12.3}, "ballistic_conductance_1e15_S_m2": {"(0001)": 0.653, "(10-10)": 0.58, "(11-20)": 0.592, "(10-11)": 0.599, "mean over all planes": 0.61}, "area_of_both_spins_per_A2": 24.9, "mean_speed_1e5_m_s": 3.87, "states_per_eV_and_atom": 0.722}, "TASK": {"rho_lambda_1e-16_ohm_m2": {"along a": 12.9, "along c": 11.2, "mean": 12.3}, "ballistic_conductance_1e15_S_m2": {"(0001)": 0.639, "(10-10)": 0.587, "(11-20)": 0.599, "(10-11)": 0.601, "mean over all planes": 0.609}, "area_of_both_spins_per_A2": 24.8, "mean_speed_1e5_m_s": 4.06, "states_per_eV_and_atom": 0.688}, "HSE06": {"rho_lambda_1e-16_ohm_m2": {"along a": 14.1, "along c": 11.9, "mean": 13.3}, "ballistic_conductance_1e15_S_m2": {"(0001)": 0.591, "(10-10)": 0.54, "(11-20)": 0.548, "(10-11)": 0.557, "mean over all planes": 0.564}, "area_of_both_spins_per_A2": 23.0, "mean_speed_1e5_m_s": 4.79, "states_per_eV_and_atom": 0.529}, "r²SCAN in VASP": {"rho_lambda_1e-16_ohm_m2": {"along a": 13.0, "along c": 10.5, "mean": 12.1}, "ballistic_conductance_1e15_S_m2": {"(0001)": 0.674, "(10-10)": 0.586, "(11-20)": 0.601, "(10-11)": 0.611, "mean over all planes": 0.622}, "area_of_both_spins_per_A2": 25.4, "mean_speed_1e5_m_s": 3.75, "states_per_eV_and_atom": 0.774}}, "mean_rho_lambda": {"range_across_methods_as_percent_of_their_mean": 17.0, "over_copper's_in_the_same_functional": {"r²SCAN": 1.81, "PBEsol": 1.72, "RPBE": 1.71, "r²SCAN with spin–orbit coupling": 1.81, "LAK": 1.86, "TASK": 1.87, "HSE06": 2.02, "r²SCAN in VASP": 1.84}}, "sheets_in_r²SCAN_at_0_K_with_at_least_1_percent_of_the_area": [{"copies": 1, "form": "closed, around holes", "percent_of_the_area": 34.0, "mean_speed_1e5_m_s": 3.68}, {"copies": 4, "form": "closed, around electrons", "percent_of_the_area": 57.0, "mean_speed_1e5_m_s": 3.64}, {"copies": 1, "form": "closed, around holes", "percent_of_the_area": 8.6, "mean_speed_1e5_m_s": 4.69}], "percent_of_the_projected_states_within_0.1_eV_of_the_Fermi_level_in_r²SCAN": {"Ti s": 3, "Ti p": 7, "Ti d": 90}, "notes_on_the_results": {"doubts": ["Its lattice has imaginary harmonic phonons at 295 K in r²SCAN, of up to 1.9i meV. Whether the real crystal keeps this structure wasn't calculated.", "In HSE06 the program warned of a possible lower state, with a gap or unpaired spins, though true metals can get that warning too. A search of the primitive cell found none."]}, "run_times": ["r²SCAN relaxation of the crystal, with a search for lower electronic states, in our DFT code (2 atoms): 23 s on 16 vCPUs (AMD EPYC).", "PBEsol relaxation of the crystal, with a search for lower electronic states, in our DFT code (2 atoms): 11 s on 32 vCPUs (AMD EPYC).", "RPBE relaxation of the crystal, with a search for lower electronic states, in our DFT code (2 atoms): 12 s on 32 vCPUs (AMD EPYC).", "r²SCAN Fermi surface, in our DFT code (2 atoms): 6 s on 16 vCPUs (AMD EPYC).", "PBEsol Fermi surface, in our DFT code (2 atoms): 4 s on 16 vCPUs (AMD EPYC).", "RPBE Fermi surface, in our DFT code (2 atoms): 3 s on 16 vCPUs (AMD EPYC).", "r²SCAN with spin–orbit coupling Fermi surface, in our DFT code (2 atoms): 8 s on 16 vCPUs (AMD EPYC).", "LAK Fermi surface, in our DFT code (2 atoms): 5 s on 16 vCPUs (AMD EPYC).", "TASK Fermi surface, in our DFT code (2 atoms): 5 s on 16 vCPUs (AMD EPYC).", "HSE06 Fermi surface, in our DFT code (2 atoms): 7 s on 16 vCPUs (AMD EPYC).", "HSE06 Fermi surface after a search for lower electronic states, in our DFT code (2 atoms): 49 s on 16 vCPUs (Intel Xeon)."]}